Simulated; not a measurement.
{"series": "Ordered monolayers: R = butyl; bare Al(111); 3.63 molecules per nm²", "what_changes": "the head", "about": "These values are gathered from the members' own records, and the series may have further members that aren't given here. A pair of members is compared in the methods that have both. The methods disagree on it if two put it in opposite orders, each by more than any stated margin, and it's otherwise too close to tell if one is within that margin. Signs are counted likewise. A percentage is null where the mean size is within the margin. Agreement between methods doesn't show that they're right.", "quantities": [{"quantity": "the energy of the equation, per molecule, in eV", "methods_and_checks": ["Plane-wave PAW DFT in VASP 6.6.1, at 0 K with no vibrations. rev-vdW-DF2 relaxed the structures, and r²SCAN+rVV10, optB88-vdW and BEEF-vdW are single points on those. This slab is thin: in single points with six more planes, three layers bound 0.05 to 0.14 eV (3 to 4%) more weakly, and their changes of work function were up to 0.1 eV (8%) more negative. These calculations missed our marks against measured monolayers, as their changes of work function are off by 69 to 87%, mostly too negative, and their energies are unchecked. A second, harder search of 55 random layers found a packing over 0.1 eV lower for 3 of them, by up to 0.3 eV (16%). It moved their changes of work function, which depend strongly on the packing, by about 0.14 eV (12%) on average, and by up to 1.6 eV."], "members": [{"member": "R–COOH → RCOO* + ½ H₂", "rev-vdW-DF2": -2.08, "r²SCAN+rVV10": -2.06, "optB88-vdW": -2.35, "BEEF-vdW": -1.82}, {"member": "R–C≡CH → RCC* + ½ H₂", "rev-vdW-DF2": -0.83, "r²SCAN+rVV10": -0.82, "optB88-vdW": -0.98, "BEEF-vdW": -0.62}, {"member": "R–NH₂ → RNH₂*", "rev-vdW-DF2": -0.99, "r²SCAN+rVV10": -0.99, "optB88-vdW": -1.11, "BEEF-vdW": -0.7}, {"member": "R–OH → RO* + ½ H₂", "rev-vdW-DF2": -1.42, "r²SCAN+rVV10": -1.38, "optB88-vdW": -1.61, "BEEF-vdW": -1.22}, {"member": "R–PO(OH)₂ → RPO₃* + H₂", "rev-vdW-DF2": -3.47, "r²SCAN+rVV10": -3.58, "optB88-vdW": -3.79, "BEEF-vdW": -3.3}, {"member": "R–PO(OH)₂ → RPO₃H* + ½ H₂", "rev-vdW-DF2": -2.76, "r²SCAN+rVV10": -2.75, "optB88-vdW": -3.05, "BEEF-vdW": -2.44}, {"member": "R–SH → RS* + ½ H₂", "rev-vdW-DF2": -1.51, "r²SCAN+rVV10": -1.48, "optB88-vdW": -1.64, "BEEF-vdW": -1.29}, {"member": "R–SO₃H → RSO₃* + ½ H₂", "rev-vdW-DF2": -2.41, "r²SCAN+rVV10": -2.43, "optB88-vdW": -2.7, "BEEF-vdW": -2.25}], "agreement": {"margin": 0.1, "all methods": {"on_each_member's_sign": {"agree": 8, "disagree": 0}, "on_each_pair's_order": {"agree": 26, "disagree": 0, "too_close_to_tell": 2}}, "r²SCAN+rVV10 against rev-vdW-DF2": {"on_each_member's_sign": {"agree": 8, "disagree": 0}, "on_each_pair's_order": {"agree": 27, "disagree": 0, "too_close_to_tell": 1}, "mean_difference": -0.0025, "mean_absolute_difference_as_percent_of_the_mean_size": 1.6, "mean_absolute_difference_in_changes_between_members_as_percent_of_their_mean_size": 4.4}, "optB88-vdW against rev-vdW-DF2": {"on_each_member's_sign": {"agree": 8, "disagree": 0}, "on_each_pair's_order": {"agree": 27, "disagree": 0, "too_close_to_tell": 1}, "mean_difference": -0.22, "mean_absolute_difference_as_percent_of_the_mean_size": 11.4, "mean_absolute_difference_in_changes_between_members_as_percent_of_their_mean_size": 8.7}, "BEEF-vdW against rev-vdW-DF2": {"on_each_member's_sign": {"agree": 8, "disagree": 0}, "on_each_pair's_order": {"agree": 26, "disagree": 0, "too_close_to_tell": 2}, "mean_difference": 0.229, "mean_absolute_difference_as_percent_of_the_mean_size": 11.8, "mean_absolute_difference_in_changes_between_members_as_percent_of_their_mean_size": 6.2}}}, {"quantity": "the change of work function, in eV", "methods_and_checks": ["Plane-wave PAW DFT in VASP 6.6.1, at 0 K with no vibrations. rev-vdW-DF2 relaxed the structures, and r²SCAN+rVV10, optB88-vdW and BEEF-vdW are single points on those. This slab is thin: in single points with six more planes, three layers bound 0.05 to 0.14 eV (3 to 4%) more weakly, and their changes of work function were up to 0.1 eV (8%) more negative. These calculations missed our marks against measured monolayers, as their changes of work function are off by 69 to 87%, mostly too negative, and their energies are unchecked. A second, harder search of 55 random layers found a packing over 0.1 eV lower for 3 of them, by up to 0.3 eV (16%). It moved their changes of work function, which depend strongly on the packing, by about 0.14 eV (12%) on average, and by up to 1.6 eV."], "members": [{"member": "R–COOH → RCOO* + ½ H₂", "rev-vdW-DF2": -1.25, "r²SCAN+rVV10": -1.37, "optB88-vdW": -1.22, "BEEF-vdW": -1.2}, {"member": "R–C≡CH → RCC* + ½ H₂", "rev-vdW-DF2": -1.12, "r²SCAN+rVV10": -1.22, "optB88-vdW": -1.07, "BEEF-vdW": -1.06}, {"member": "R–NH₂ → RNH₂*", "rev-vdW-DF2": -2.38, "r²SCAN+rVV10": -2.53, "optB88-vdW": -2.38, "BEEF-vdW": -2.4}, {"member": "R–OH → RO* + ½ H₂", "rev-vdW-DF2": -1.42, "r²SCAN+rVV10": -1.5, "optB88-vdW": -1.41, "BEEF-vdW": -1.38}, {"member": "R–PO(OH)₂ → RPO₃* + H₂", "rev-vdW-DF2": -1.15, "r²SCAN+rVV10": -1.22, "optB88-vdW": -1.09, "BEEF-vdW": -1.01}, {"member": "R–PO(OH)₂ → RPO₃H* + ½ H₂", "rev-vdW-DF2": -1.71, "r²SCAN+rVV10": -1.81, "optB88-vdW": -1.69, "BEEF-vdW": -1.64}, {"member": "R–SH → RS* + ½ H₂", "rev-vdW-DF2": -0.85, "r²SCAN+rVV10": -0.92, "optB88-vdW": -0.8, "BEEF-vdW": -0.78}, {"member": "R–SO₃H → RSO₃* + ½ H₂", "rev-vdW-DF2": -0.58, "r²SCAN+rVV10": -0.63, "optB88-vdW": -0.53, "BEEF-vdW": -0.49}], "agreement": {"margin": 0.3, "all methods": {"on_each_member's_sign": {"agree": 8, "disagree": 0}, "on_each_pair's_order": {"agree": 18, "disagree": 0, "too_close_to_tell": 10}}, "r²SCAN+rVV10 against rev-vdW-DF2": {"on_each_member's_sign": {"agree": 8, "disagree": 0}, "on_each_pair's_order": {"agree": 18, "disagree": 0, "too_close_to_tell": 10}, "mean_difference": -0.0925, "mean_absolute_difference_as_percent_of_the_mean_size": 7.1, "mean_absolute_difference_in_changes_between_members_as_percent_of_their_mean_size": 5.9}, "optB88-vdW against rev-vdW-DF2": {"on_each_member's_sign": {"agree": 8, "disagree": 0}, "on_each_pair's_order": {"agree": 18, "disagree": 0, "too_close_to_tell": 10}, "mean_difference": 0.0337, "mean_absolute_difference_as_percent_of_the_mean_size": 2.6, "mean_absolute_difference_in_changes_between_members_as_percent_of_their_mean_size": 4.1}, "BEEF-vdW against rev-vdW-DF2": {"on_each_member's_sign": {"agree": 8, "disagree": 0}, "on_each_pair's_order": {"agree": 18, "disagree": 0, "too_close_to_tell": 10}, "mean_difference": 0.0625, "mean_absolute_difference_as_percent_of_the_mean_size": 5.2, "mean_absolute_difference_in_changes_between_members_as_percent_of_their_mean_size": 8.0}}}]}